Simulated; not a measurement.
{"series": "Reactions of MoH2(EtCp)2 in the gas: abstraction at Mo–H", "what_changes": "the other molecule", "about": "These values are gathered from the members' own records, and the series may have further members that aren't given here. A pair of members is compared in the methods that have both. The methods disagree on it if two put it in opposite orders, each by more than any stated margin, and it's otherwise too close to tell if one is within that margin. Signs are counted likewise. A percentage is null where the mean size is within the margin. Agreement between methods doesn't show that they're right.", "quantities": [{"quantity": "the reaction's enthalpy at 298 K, in kJ/mol", "methods_and_checks": ["Single points in def2-TZVPD in PySCF, on ωB97X-D3(BJ) structures (or in a few cases ωB97X-V's) that the learned potential OrbMol-v2 proposed, with harmonic thermal terms. Each is one reaction of free molecules in the gas, which was listed by rule, and the pair may react faster in another way. Against measurements on small molecules, ωB97M-V missed three of our five marks. Its reaction enthalpies are off by 7 kJ/mol on average (8%) in 27 cases with no transition metal, which passed, and by 20 (24%) in 14 with one, which missed. Its 16 rates of abstraction are off threefold on average, which passed. Its 12 other rates are off twentyfold, and their changes between like cases by 106%, which missed. The worst are its only two of transition metals: Ti(NMe2)4 with NH3 is ten million times too slow, for no known reason, and Fe(CO)4 with H2, which changes spin, 20,000 times too fast. Its 20 activation energies are off by 7 kJ/mol (42%), which missed. In that order CCSD(T), which lacks that Ti case, is off by 6%, 16%, elevenfold, eightfold and 21%. Four more cases have no calculated rate. Nearly all the rates are of silanes and germanes, and none is of Mo, W, Ru, Rh or Ir, nor of an exchange between centres, a silylation, an addition to an oxo or a transfer of O."], "members": [{"member": "MoH2(EtCp)2 + CH3 → MoH(EtCp)2 + CH4 (EtCp is ethylcyclopentadienyl, C7H9)", "ωB97M-V": -163.0, "PW6B95-D3(BJ)": -161.3, "PBE0-D3(BJ)": -155.6, "r²SCAN-D4": -140.5}, {"member": "MoH2(EtCp)2 + Cl → MoH(EtCp)2 + HCl (EtCp is ethylcyclopentadienyl, C7H9)", "note": "Its own record has doubts.", "ωB97M-V": -155.5, "PW6B95-D3(BJ)": -150.8, "PBE0-D3(BJ)": -152.2, "r²SCAN-D4": -148.6}, {"member": "MoH2(EtCp)2 + H → MoH(EtCp)2 + H2 (EtCp is ethylcyclopentadienyl, C7H9)", "ωB97M-V": -155.4, "PW6B95-D3(BJ)": -153.1, "PBE0-D3(BJ)": -144.5, "r²SCAN-D4": -149.3}, {"member": "MoH2(EtCp)2 + NH2 → MoH(EtCp)2 + NH3 (EtCp is ethylcyclopentadienyl, C7H9)", "note": "Its own record has doubts.", "ωB97M-V": -171.4, "PW6B95-D3(BJ)": -166.3, "PBE0-D3(BJ)": -164.1, "r²SCAN-D4": -150.6}, {"member": "MoH2(EtCp)2 + O → MoH(EtCp)2 + OH (EtCp is ethylcyclopentadienyl, C7H9) (O as a triplet)", "note": "Its own record has doubts.", "ωB97M-V": -154.0, "PW6B95-D3(BJ)": -148.1, "PBE0-D3(BJ)": -152.1, "r²SCAN-D4": -155.4}, {"member": "MoH2(EtCp)2 + OH → MoH(EtCp)2 + H2O (EtCp is ethylcyclopentadienyl, C7H9)", "note": "Its own record has doubts.", "ωB97M-V": -213.9, "PW6B95-D3(BJ)": -208.5, "PBE0-D3(BJ)": -207.4, "r²SCAN-D4": -198.9}], "agreement": {"margin": 4.0, "all methods": {"on_each_member's_sign": {"agree": 6, "disagree": 0}, "on_each_pair's_order": {"agree": 6, "disagree": 5, "too_close_to_tell": 4}}, "PW6B95-D3(BJ) against ωB97M-V": {"on_each_member's_sign": {"agree": 6, "disagree": 0}, "on_each_pair's_order": {"agree": 12, "disagree": 0, "too_close_to_tell": 3}, "mean_difference": 4.18, "mean_absolute_difference_as_percent_of_the_mean_size": 2.5, "mean_absolute_difference_in_changes_between_members_as_percent_of_their_mean_size": 8.6}, "PBE0-D3(BJ) against ωB97M-V": {"on_each_member's_sign": {"agree": 6, "disagree": 0}, "on_each_pair's_order": {"agree": 10, "disagree": 0, "too_close_to_tell": 5}, "mean_difference": 6.22, "mean_absolute_difference_as_percent_of_the_mean_size": 3.7, "mean_absolute_difference_in_changes_between_members_as_percent_of_their_mean_size": 16.4}, "r²SCAN-D4 against ωB97M-V": {"on_each_member's_sign": {"agree": 6, "disagree": 0}, "on_each_pair's_order": {"agree": 6, "disagree": 4, "too_close_to_tell": 5}, "mean_difference": 11.7, "mean_absolute_difference_as_percent_of_the_mean_size": 7.2, "mean_absolute_difference_in_changes_between_members_as_percent_of_their_mean_size": 48.4}}}, {"quantity": "the enthalpy of the fastest path's highest saddle over the free reactants at 298 K, in kJ/mol", "methods_and_checks": ["Single points in def2-TZVPD in PySCF, on ωB97X-D3(BJ) structures (or in a few cases ωB97X-V's) that the learned potential OrbMol-v2 proposed, with harmonic thermal terms. Each is one reaction of free molecules in the gas, which was listed by rule, and the pair may react faster in another way. Against measurements on small molecules, ωB97M-V missed three of our five marks. Its reaction enthalpies are off by 7 kJ/mol on average (8%) in 27 cases with no transition metal, which passed, and by 20 (24%) in 14 with one, which missed. Its 16 rates of abstraction are off threefold on average, which passed. Its 12 other rates are off twentyfold, and their changes between like cases by 106%, which missed. The worst are its only two of transition metals: Ti(NMe2)4 with NH3 is ten million times too slow, for no known reason, and Fe(CO)4 with H2, which changes spin, 20,000 times too fast. Its 20 activation energies are off by 7 kJ/mol (42%), which missed. In that order CCSD(T), which lacks that Ti case, is off by 6%, 16%, elevenfold, eightfold and 21%. Four more cases have no calculated rate. Nearly all the rates are of silanes and germanes, and none is of Mo, W, Ru, Rh or Ir, nor of an exchange between centres, a silylation, an addition to an oxo or a transfer of O."], "members": [{"member": "MoH2(EtCp)2 + CH3 → MoH(EtCp)2 + CH4 (EtCp is ethylcyclopentadienyl, C7H9)", "ωB97M-V": 3.6, "PW6B95-D3(BJ)": -1.6, "PBE0-D3(BJ)": -2.6, "r²SCAN-D4": -0.8}, {"member": "MoH2(EtCp)2 + NH2 → MoH(EtCp)2 + NH3 (EtCp is ethylcyclopentadienyl, C7H9)", "note": "Its own record has doubts.", "ωB97M-V": -10.8, "PW6B95-D3(BJ)": -15.6, "PBE0-D3(BJ)": -15.7, "r²SCAN-D4": -16.6}, {"member": "MoH2(EtCp)2 + OH → MoH(EtCp)2 + H2O (EtCp is ethylcyclopentadienyl, C7H9)", "note": "Its own record has doubts.", "ωB97M-V": -59.0, "PW6B95-D3(BJ)": -67.7, "PBE0-D3(BJ)": -63.1, "r²SCAN-D4": -80.3}], "agreement": {"margin": 4.0, "all methods": {"on_each_member's_sign": {"agree": 2, "disagree": 0, "too_close_to_tell": 1}, "on_each_pair's_order": {"agree": 3, "disagree": 0}}, "PW6B95-D3(BJ) against ωB97M-V": {"on_each_member's_sign": {"agree": 2, "disagree": 0, "too_close_to_tell": 1}, "on_each_pair's_order": {"agree": 3, "disagree": 0}, "mean_difference": -6.23, "mean_absolute_difference_as_percent_of_the_mean_size": 25.5, "mean_absolute_difference_in_changes_between_members_as_percent_of_their_mean_size": 6.2}, "PBE0-D3(BJ) against ωB97M-V": {"on_each_member's_sign": {"agree": 2, "disagree": 0, "too_close_to_tell": 1}, "on_each_pair's_order": {"agree": 3, "disagree": 0}, "mean_difference": -5.07, "mean_absolute_difference_as_percent_of_the_mean_size": 20.7, "mean_absolute_difference_in_changes_between_members_as_percent_of_their_mean_size": 3.4}, "r²SCAN-D4 against ωB97M-V": {"on_each_member's_sign": {"agree": 2, "disagree": 0, "too_close_to_tell": 1}, "on_each_pair's_order": {"agree": 3, "disagree": 0}, "mean_difference": -10.5, "mean_absolute_difference_as_percent_of_the_mean_size": 42.9, "mean_absolute_difference_in_changes_between_members_as_percent_of_their_mean_size": 27.0}}}]}